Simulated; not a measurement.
{"formula": "HfTa2Sb", "space_group": "Cmcm", "property": "plasma frequency and Fermi velocity", "method": {"name": "r²SCAN", "program": "The DFT code and BoltzTraP2 26.3.1", "known_error": "In our tests on 28 metals, its plasma frequencies missed the measured ones by 13% in the median and were mostly too high, most of all in the magnets Fe and FeSn, at 1.7 and 2.6 times the measured."}, "notes": ["BoltzTraP2 interpolated the bands from 4149 irreducible k-points. The sums over the Fermi surface are at 300 K, without spin–orbit coupling. The plasma frequency is Drude's, unscreened. All electrons are taken to have one mean free path λ, which isn't calculated. Correlations that make electrons heavier are left out."], "values": {"plasma_frequency_eV": 3.21, "rms_fermi_velocity_1e5_m_per_s": 4.03, "resistivity_times_mean_free_path_1e-16_ohm_m2": 21.2, "lowest_plasma_frequency_eV": 1.67, "highest_plasma_frequency_eV": 3.78, "resistivity_times_mean_free_path_along_best_axis_1e-16_ohm_m2": 15.0, "resistivity_times_mean_free_path_along_worst_axis_1e-16_ohm_m2": 75.5}, "structure": {"cell": {"a": 3.574, "b": 19.752, "c": 4.51}, "sites": [["Hf", "4c", 0, 0.1896, 0.25], ["Ta", "4c", 0, 0.5623, 0.25], ["Ta", "4c", 0, 0.9478, 0.25], ["Sb", "4c", 0, 0.3365, 0.25]], "relaxed_in": "r²SCAN", "starting_structure": "a guess, made by putting other elements into another crystal's structure, and relaxing or resizing it with learned potentials"}, "ground_state": {"method": "r²SCAN", "program": "dft", "energy_above_hull_meV_per_atom": 0, "magnetic_order": "none"}, "notes_on_the_results": {"notes": ["The plasma frequency is 3.78 eV along a, 3.73 along c and 1.67 along b, with a root mean square of 3.21. On their own k-mesh, these sums have 0.48 states per eV and atom at the Fermi level.", "The resistivity times λ is 15.0 × 10⁻¹⁶ Ω m² along a, 16.3 along c and 75.5 along b, with a harmonic mean of 21.2."]}, "run_times": {"this_property": ["r²SCAN single point with band energies (8 atoms, 336 k-points, bands at 96 k-points): 24 s on 4 vCPUs (AMD EPYC).", "r²SCAN single point with band energies, 10 runs (8 atoms, 336 k-points): from 9 s (bands at 239 k-points) to 35 s (bands at 1,551 k-points) on 16 vCPUs (AMD EPYC), summing to 3.5 min.", "BoltzTraP2, band interpolation and Boltzmann transport, 4 runs (8 atoms, 8 bands): from 3 s (96 irreducible k-points) to 14 s (1,551 irreducible k-points) on 4 vCPUs (AMD EPYC), summing to 25 s.", "BoltzTraP2, band interpolation and Boltzmann transport (8 atoms, 8 bands, 4,149 irreducible k-points): 55 s on 32 vCPUs (Intel Xeon).", "Together these used 89 vCPU-minutes."]}}